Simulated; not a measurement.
{"series": "N replaced by 3 X (2.3 per nm², or 1/2 for each (1×1) cell of the unreconstructed face), on bare β-Si₃N₄(10-10)", "what_changes": "the halogen X", "about": "These values are gathered from the members' own records, and the series may have further members that aren't given here. A pair of members is compared in the methods that have both. The methods disagree on it if two put it in opposite orders, each by more than any stated margin, and it's otherwise too close to tell if one is within that margin. Signs are counted likewise. A percentage is null where the mean size is within the margin. Agreement between methods doesn't show that they're right.", "quantities": [{"quantity": "the mean energy of N(surface) + 3 HX(g) → 3 X(surface) + NH₃(g), in eV", "methods_and_checks": ["r²SCAN+rVV10, on the lowest structures that a search on learned potentials and DFT's relaxations found. A mean or a change counts from the starting surface. RPBE, rev-vdW-DF2 and HSE06 are single points on the r²SCAN+rVV10 structures and lattice, and of those only rev-vdW-DF2 has dispersion. The cell keeps the untreated lattice, so a modified layer can be strained. Energies have no zero-point, thermal or spin–orbit terms, and none is a barrier. These values haven't been checked against measurements."], "members": [{"member": "F", "note": "Back bonds broken in the cell, besides those of the atoms that were exchanged: 3. Added atoms that lie beneath a neighbour: 0.", "r²SCAN+rVV10": -7.61, "RPBE": -6.6, "rev-vdW-DF2": -6.96, "HSE06": -7.2}, {"member": "Cl", "note": "Back bonds broken in the cell, besides those of the atoms that were exchanged: 6. Added atoms that lie beneath a neighbour: 0. Atoms other than H, N, O, S and halogens that lie over 1.2 Å from the starting places that they best match: 2 Si (up to 2.8 Å). New bonds among the surface's own atoms: 5 Si–N.", "r²SCAN+rVV10": -5.27, "RPBE": -4.17, "rev-vdW-DF2": -4.93, "HSE06": -4.86}, {"member": "Br", "note": "Back bonds broken in the cell, besides those of the atoms that were exchanged: 6. Added atoms that lie beneath a neighbour: 0. Atoms other than H, N, O, S and halogens that lie over 1.2 Å from the starting places that they best match: 2 Si (up to 2.8 Å). New bonds among the surface's own atoms: 5 Si–N.", "r²SCAN+rVV10": -4.86, "RPBE": -3.61, "rev-vdW-DF2": -4.54, "HSE06": -4.38}], "agreement": {"margin": 0.03, "all methods": {"on_each_member's_sign": {"agree": 3, "disagree": 0}, "on_each_pair's_order": {"agree": 3, "disagree": 0}}, "RPBE against r²SCAN+rVV10": {"on_each_member's_sign": {"agree": 3, "disagree": 0}, "on_each_pair's_order": {"agree": 3, "disagree": 0}, "mean_difference": 1.12, "mean_absolute_difference_as_percent_of_the_mean_size": 18.9, "mean_absolute_difference_in_changes_between_members_as_percent_of_their_mean_size": 8.7}, "rev-vdW-DF2 against r²SCAN+rVV10": {"on_each_member's_sign": {"agree": 3, "disagree": 0}, "on_each_pair's_order": {"agree": 3, "disagree": 0}, "mean_difference": 0.437, "mean_absolute_difference_as_percent_of_the_mean_size": 7.4, "mean_absolute_difference_in_changes_between_members_as_percent_of_their_mean_size": 12.0}, "HSE06 against r²SCAN+rVV10": {"on_each_member's_sign": {"agree": 3, "disagree": 0}, "on_each_pair's_order": {"agree": 3, "disagree": 0}, "mean_difference": 0.433, "mean_absolute_difference_as_percent_of_the_mean_size": 7.3, "mean_absolute_difference_in_changes_between_members_as_percent_of_their_mean_size": 2.5}}}, {"quantity": "the rise of the vacuum level over the slab's inside, in eV", "methods_and_checks": ["r²SCAN+rVV10, on the lowest structures that a search on learned potentials and DFT's relaxations found. A mean or a change counts from the starting surface. RPBE, rev-vdW-DF2 and HSE06 are single points on the r²SCAN+rVV10 structures and lattice, and of those only rev-vdW-DF2 has dispersion. The cell keeps the untreated lattice, so a modified layer can be strained. Energies have no zero-point, thermal or spin–orbit terms, and none is a barrier. These values haven't been checked against measurements. A rebuilt layer's shift of levels depends on the structure that its search ended in, which all the methods share. In 76 such layers a second search moved it by a mean 22% (0.24 eV) in r²SCAN+rVV10, and by up to 2 eV, with a change of sign. It moved 78 plain overlayers' shifts by a mean 4%, and seven of those by 0.05 to 0.5 eV."], "members": [{"member": "F", "r²SCAN+rVV10": 0.88, "RPBE": 0.88, "rev-vdW-DF2": 0.84, "HSE06": 0.95}, {"member": "Cl", "r²SCAN+rVV10": 0.16, "RPBE": 0.21, "rev-vdW-DF2": 0.11, "HSE06": 0.18}, {"member": "Br", "r²SCAN+rVV10": -0.02, "RPBE": -0.01, "rev-vdW-DF2": -0.1, "HSE06": -0.03}], "agreement": {"margin": 0.03, "all methods": {"on_each_member's_sign": {"agree": 2, "disagree": 0, "too_close_to_tell": 1}, "on_each_pair's_order": {"agree": 3, "disagree": 0}}, "RPBE against r²SCAN+rVV10": {"on_each_member's_sign": {"agree": 2, "disagree": 0, "too_close_to_tell": 1}, "on_each_pair's_order": {"agree": 3, "disagree": 0}, "mean_difference": 0.02, "mean_absolute_difference_as_percent_of_the_mean_size": 5.7, "mean_absolute_difference_in_changes_between_members_as_percent_of_their_mean_size": 5.6}, "rev-vdW-DF2 against r²SCAN+rVV10": {"on_each_member's_sign": {"agree": 2, "disagree": 0, "too_close_to_tell": 1}, "on_each_pair's_order": {"agree": 3, "disagree": 0}, "mean_difference": -0.0567, "mean_absolute_difference_as_percent_of_the_mean_size": 16.0, "mean_absolute_difference_in_changes_between_members_as_percent_of_their_mean_size": 4.4}, "HSE06 against r²SCAN+rVV10": {"on_each_member's_sign": {"agree": 2, "disagree": 0, "too_close_to_tell": 1}, "on_each_pair's_order": {"agree": 3, "disagree": 0}, "mean_difference": 0.0267, "mean_absolute_difference_as_percent_of_the_mean_size": 9.4, "mean_absolute_difference_in_changes_between_members_as_percent_of_their_mean_size": 8.9}}}, {"quantity": "the energy to take off SiX₄(g), in eV", "methods_and_checks": ["r²SCAN+rVV10. Each value is one local removal from the lowest structure that a search found, with ligands from within 5 Å. What stays behind was only relaxed, so a value is an upper bound, and can jump by several eV between members with the atom that was within reach and how well its hole heals. All the methods share those structures, so their agreement doesn't make such a jump a trend in etching. None has been checked against a measurement. RPBE, rev-vdW-DF2 and HSE06 are single points on the r²SCAN+rVV10 structures and lattice, and of those only rev-vdW-DF2 has dispersion. The cell keeps the untreated lattice, so a modified layer can be strained. Energies have no zero-point, thermal or spin–orbit terms, and none is a barrier."], "members": [{"member": "F", "note": "Bonds cut: 3 Si–N and 4 Si–F. It had 1 of its 4 ligands, and took 3 from other atoms.", "r²SCAN+rVV10": 9.67, "RPBE": 7.74, "rev-vdW-DF2": 8.93, "HSE06": 9.15}, {"member": "Cl", "note": "Bonds cut: 3 Si–N and 3 Si–Cl. It had 1 of its 4 ligands, and took 3 from other atoms.", "r²SCAN+rVV10": 7.7, "RPBE": 4.62, "rev-vdW-DF2": 7.04, "HSE06": 6.75}, {"member": "Br", "note": "Bonds cut: 3 Si–N and 3 Si–Br. It had 1 of its 4 ligands, and took 3 from other atoms.", "r²SCAN+rVV10": 6.97, "RPBE": 3.49, "rev-vdW-DF2": 6.3, "HSE06": 5.83}], "agreement": {"margin": 0.03, "all methods": {"on_each_member's_sign": {"agree": 3, "disagree": 0}, "on_each_pair's_order": {"agree": 3, "disagree": 0}}, "RPBE against r²SCAN+rVV10": {"on_each_member's_sign": {"agree": 3, "disagree": 0}, "on_each_pair's_order": {"agree": 3, "disagree": 0}, "mean_difference": -2.83, "mean_absolute_difference_as_percent_of_the_mean_size": 34.9, "mean_absolute_difference_in_changes_between_members_as_percent_of_their_mean_size": 57.4}, "rev-vdW-DF2 against r²SCAN+rVV10": {"on_each_member's_sign": {"agree": 3, "disagree": 0}, "on_each_pair's_order": {"agree": 3, "disagree": 0}, "mean_difference": -0.69, "mean_absolute_difference_as_percent_of_the_mean_size": 8.5, "mean_absolute_difference_in_changes_between_members_as_percent_of_their_mean_size": 3.0}, "HSE06 against r²SCAN+rVV10": {"on_each_member's_sign": {"agree": 3, "disagree": 0}, "on_each_pair's_order": {"agree": 3, "disagree": 0}, "mean_difference": -0.87, "mean_absolute_difference_as_percent_of_the_mean_size": 10.7, "mean_absolute_difference_in_changes_between_members_as_percent_of_their_mean_size": 23.0}}}]}